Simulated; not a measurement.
{"formula": "Sr2EuTeO6", "space_group": "P2_1/c", "property": "orbital make-up of the electronic states", "method": {"name": "r²SCAN, with Löwdin's projections of the states", "program": "our DFT code", "known_error": "In our tests on 61 crystals, our DFT code and VASP agreed within 0.05 eV on a centre and 1 point on a share nine times in ten, but another choice of orbitals often changes a share by 10 to 60% of itself, and typically moves a centre by 0.1 eV, or by 0.3 for an early metal's d and 0.7 for a metal's p."}, "notes": ["Our DFT code projects the states on free atoms' orbitals, made orthogonal by Löwdin's method, and our own script averages over energy, so counts and shares are approximate.", "A shell's centre is the mean energy of the middle 80% of its filled states, over all its element's atoms, and its marks are the means around their 10% and 90% points. Its count includes its share of the bonds, so a formally empty shell has one too.", "What a shell has below the lowest energy that is counted, as in the 2s bands of N, O and F, is left out, so its count can be short.", "Energies are from the Fermi level, and states are counted down to −12 eV, or −17 for Te 5s. A shell may have gaps between its marks, so its centre is a mean and needn't be a level. Weight in a distant band can pull a mark far out, and the centre too.", "Densities of states are of both spins, and are converged to about 5%, except beside narrow peaks and in dips. Those at the Fermi level are averaged over about 0.1 eV, so beside a steep edge they take in its tail.", "The rest of the states lies in shells that aren't named, such as most elements' outer s, or in no orbital, as between the atoms. Most metals' empty p shells aren't projected on, so their neighbours' counts and shares take in part of that weight.", "The empty d shell of Sr is projected on for the shares, and not for the counts.", "The d shells of Sr and Eu are wide enough to take in part of the neighbours' states, so their weight in the filled states and at the Fermi level can be too high.", "These states are calculated without spin–orbit coupling, which would split Eu 4f and Te 5p.", "The remaining notes are on the crystal's structure and ground state.", "r²SCAN can make the volume of a compound of divalent Eu 5% too small.", "r²SCAN can choose the wrong magnetic order in a metal."], "caution": "The crystal's structure or ground state is in some doubt; see the notes after the results.", "values": {"filled_shells": {"Eu 5d": {"electrons_per_atom": 1.0, "centre_eV": -5.85, "lower_mark_eV": -8.2, "upper_mark_eV": -4.5}, "Eu 4f": {"electrons_per_atom": 6.8, "centre_eV": -0.22, "lower_mark_eV": -0.3, "upper_mark_eV": -0.1}, "Te 5s": {"electrons_per_atom": 0.8, "centre_eV": -12.36, "lower_mark_eV": -12.5, "upper_mark_eV": -7.3}, "Te 5p": {"electrons_per_atom": 1.3, "centre_eV": -8.34, "lower_mark_eV": -8.6, "upper_mark_eV": -8.1}, "O 2p": {"electrons_per_atom": 5.0, "centre_eV": -5.37, "lower_mark_eV": -7.8, "upper_mark_eV": -4.2}}, "states_at_the_fermi_level_per_eV_per_atom": null, "mean_states_per_eV_per_atom_in_ranges_from_the_fermi_level": {"−1.5 to 0 eV": 0.47, "−0.3 to 0 eV": 2.0, "0 to 0.3 eV": 0.036, "0 to 1.5 eV": 0.13}, "shares_at_the_fermi_level_percent": {"Eu 4f": 95, "O 2p": 3, "Sr 4d": 1, "the rest": 1}, "states_at_the_fermi_level_per_eV_per_atom_of_its_element": null}, "structure": {"cell": {"a": 5.876, "b": 6.031, "c": 10.217, "beta": 124.85}, "sites": [["Sr", "4e", 0.2609, 0.0453, 0.7487], ["Eu", "2a", 0, 0, 0], ["Te", "2d", 0.5, 0, 0.5], ["O", "4e", 0.1835, 0.0372, 0.2771], ["O", "4e", 0.2757, 0.6832, 0.0441], ["O", "4e", 0.3793, 0.2335, 0.0563]], "relaxed_in": "r²SCAN", "starting_structure": "a guess, made by putting other elements into another crystal's structure, and relaxing or resizing it with learned potentials"}, "ground_state": {"method": "r²SCAN", "program": "our DFT code", "energy_above_hull_meV_per_atom": 62, "magnetic_order": "ferromagnetic", "kind_of_order_is_decided_in_this_method": false}, "notes_on_the_results": {"notes": ["No value is given for the states at the Fermi level, since the states vary too steeply with energy there for an average to describe them.", "Within 1.5 eV of the Fermi level the density of states, per eV and atom and averaged over about 0.1 eV, is highest (2.48) at −0.25 eV. It stays above half of that from −0.38 to −0.08 eV. Unaveraged, it is under 0.002, as in a gap or a very light band, from about −3.82 to −0.37 eV.", "The remaining notes are on the crystal's structure and ground state.", "The magnetic order is undecided, since the lowest states are too close to rank with confidence.", "r²SCAN puts europium's filled 4f states too high, which often closes a gap, and then makes its magnetic order unreliable. In that functional the crystal's electrons nearly fill whole bands, so the real one may well be a semiconductor."]}, "run_times": {"this_property": ["Our DFT code, r²SCAN single point with density of states, 2 runs (20 atoms, 180 k-points, 968-point k-mesh for the density of states, spin-polarised): 3.9 to 5.1 min each on 16 vCPUs (Intel Xeon).", "Of these, the runs added for the analysis of the shells (methods run: r²SCAN) used 82 vCPU-minutes.", "Of these, the runs added for the analysis of the Fermi level (methods run: r²SCAN) used 62 vCPU-minutes.", "A calculation may also rest on runs that weren't added for it."]}}